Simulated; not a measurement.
{"reaction": "Rh(CH2CHCH2)3 + HN(CH3)2 → Rh(CH2CHCH2)2(N(CH3)2) + CH3CHCH2", "what": "Protolysis in the gas: the N(CH3)2 of HN(CH3)2 takes the place of CH2CHCH2 on Rh, and that leaves with its H.", "abbreviations": {"CH2CHCH2": "allyl"}, "about": "One reaction of two uncharged molecules in the gas. The first is a precursor for atomic layer or chemical vapour deposition, a fragment of one or the product of its earlier exchanges, and the other a co-reactant, etchant, by-product or radical that it may meet. Such reactions run where doses overlap, and are only analogues of those on a surface. The reaction was listed by rule, so the same pair may react faster in another way, and its molecules may never have been made. Each is taken as a monomer, though some, such as BH3 and many of Al's, dimerise. Formulas show which atoms are joined, and no multiple bonds.", "method": {"program": "PySCF 2.15.1, in Gaussian basis sets with density fitting. Elements beyond Kr have scalar-relativistic core potentials, and lighter ones no relativity.", "search": "The learned potential OrbMol-v2 searched each molecule's shapes, conformers and spins. It sought the path from random guesses with the bonds half made, and by drawing the free molecules together, and followed each saddle down on both sides. Isomers of one complex are taken to interconvert freely.", "structures": "The lowest few forms of each molecule and the lowest path's saddles were relaxed in ωB97X-D3(BJ), in def2-TZVP with def2-SVP on C and H. So were that path's intermediates, and the reactants' complex and the deepest one where the potential binds them by over 34 kJ/mol, in one whole spin. That functional also gave the harmonic vibrations (by finite differences), the dipoles, the Mayer bond orders and the Hirshfeld charges, whose free atoms are spherical, spin-restricted Hartree–Fock ones.", "energies": "Single points on those structures in def2-TZVPD, with no counterpoise correction. ωB97M-V is the main method, and each molecule has the spin that is lowest in it. Open shells are unrestricted, and so is a singlet saddle, pair's complex or molecule with a partly filled d shell, where ωB97X-D3(BJ) finds that lower. Those states were tested for stability only in that functional, from which the others start. The d⁰ molecules of Cr, Ru and Os were tested too, unless a doubt says otherwise, but are taken as open shells only where all four functionals prefer that by 8 kJ/mol or more, since exact exchange favours it. Other singlet molecules are restricted and untested. r²SCAN has no exact exchange, and usually puts barriers too low. Spin–orbit coupling is left out, but for the levels of free O, OH and halogen atoms, which are from separate first-order PBE0 runs in our DFT code.", "thermal_terms": "Ideal gases at 1 bar, of rigid rotors with unscaled harmonic vibrations, each in one conformer. The entropy of modes under about 100 cm⁻¹ is damped by Grimme's formula. All the methods share these terms.", "rates": "Transition-state theory from the free reactants over each saddle, with Eckart's tunnelling. That is in series with their meeting, as hard spheres 5 Å across, and with the products' parting, by detailed balance with such a meeting (or for a single product, with its falling apart at kT/h). They're forward rates, in the limit of high pressure, with any complex in a steady state. An error of 10 kJ/mol changes one eightfold at 300 °C. The shared entropies' error can be tenfold too, and isn't in the spread."}, "known_errors": ["Against measurements on small molecules, ωB97M-V missed three of our five marks. Its reaction enthalpies are off by 7 kJ/mol on average (8%) in 27 cases with no transition metal, which passed, and by 20 (24%) in 14 with one, which missed. Its 16 rates of abstraction are off threefold on average, which passed. Its 12 other rates are off twentyfold, and their changes between like cases by 106%, which missed. The worst are its only two of transition metals: Ti(NMe2)4 with NH3 is ten million times too slow, for no known reason, and Fe(CO)4 with H2, which changes spin, 20,000 times too fast. Its 20 activation energies are off by 7 kJ/mol (42%), which missed. In that order CCSD(T), which lacks that Ti case, is off by 6%, 16%, elevenfold, eightfold and 21%. Four more cases have no calculated rate. Nearly all the rates are of silanes and germanes, and none is of Mo, W, Ru, Rh or Ir, nor of an exchange between centres, a silylation, an addition to an oxo or a transfer of O.", "In 47 random cases with a rate, most of them small, a separate search from other random starts gave one over ten times higher in 1 (2%), by 300,000 times, and over ten times lower in 2.", "DFT refines only the potential's lowest saddle for a stage, unless that fails. "], "molecules": {"Rh(CH2CHCH2)3": {"spin": "singlet", "reacting_bonds": ["Rh–C 2.13 Å, order 0.49; summed over that group's 3 donor atoms, 1.77"], "charges_e": ["Rh +0.39"], "dipole_D": 0.42, "symmetry_number": 1}, "HN(CH3)2": {"spin": "singlet", "reacting_bonds": ["H–N 1.01 Å, order 0.98"], "dipole_D": 1.07, "symmetry_number": 1}, "Rh(CH2CHCH2)2(N(CH3)2)": {"spin": "singlet", "reacting_bonds": ["Rh–N 1.98 Å, order 0.66"], "charges_e": ["Rh +0.40"], "dipole_D": 1.62, "symmetry_number": 1}, "CH3CHCH2": {"spin": "singlet", "reacting_bonds": ["H–C 1.10 Å, order 0.96"], "dipole_D": 0.39, "symmetry_number": 1}}, "reaction_enthalpy_at_298_K_kJ_mol": {"ωB97M-V": 80.6, "PW6B95-D3(BJ)": 72.1, "PBE0-D3(BJ)": 76.6, "r²SCAN-D4": 63.7, "range": "16.9 kJ/mol, 23% of their mean size", "signs": "agree"}, "of_which_zero_point_kJ_mol": -6.2, "reaction_entropy_at_298_K_J_mol_K": 18.0, "ωB97M-V_reaction_free_energy_at_1_bar_kJ_mol": {"100 °C": 74.2, "200 °C": 72.9, "300 °C": 71.6, "400 °C": 70.4}, "paths": [{"whole_spin": "singlet", "tries": 184, "path": "The lowest found. A lower one may exist.", "stages": [{"saddle_between": "the reactants' complex and the products' complex, by descents on the potential, whose saddle is like this one", "imaginary_mode_cm-1": "1310i", "enthalpy_over_the_free_reactants_at_298_K_kJ_mol": {"ωB97M-V": 78.3, "PW6B95-D3(BJ)": 76.6, "PBE0-D3(BJ)": 63.8, "r²SCAN-D4": 48.9, "range": "29.4 kJ/mol, 44% of their mean size", "signs": "agree"}, "of_which_zero_point_kJ_mol": -7.4, "entropy_at_298_K_J_mol_K": -191.2, "parting": ["Rh–C 2.32 Å, order 0.50; summed over that group's 3 donor atoms, 0.76", "H–N 1.38 Å, order 0.30"], "forming": ["Rh–N 2.11 Å, order 0.46", "H–C 1.32 Å, order 0.67"], "charge_on_the_first_reactants_atoms_e": 0.05, "structure_Å": "Rh 0.00 0.00 0.00; C 0.43 1.25 1.91; H 0.97 0.56 2.57; H 1.04 2.07 1.52; C -0.93 1.43 2.12; H -1.41 2.25 1.58; C -1.75 0.54 2.89; H -2.80 0.84 3.01; H -1.30 0.17 3.82; C 0.46 -1.60 -1.32; H 0.24 -2.52 -0.77; H 0.09 -1.59 -2.35; C 1.65 -0.88 -1.02; H 2.08 -0.21 -1.77; C 2.04 -0.76 0.33; H 2.83 -0.04 0.58; H 1.94 -1.60 1.01; C 0.34 1.86 -1.06; H 1.25 2.01 -1.65; H 0.13 2.66 -0.35; C -0.73 1.14 -1.65; H -0.57 0.64 -2.60; C -1.86 0.80 -0.87; H -2.28 1.52 -0.15; H -2.58 0.11 -1.30; C -0.18 -2.29 2.08; H 0.35 -3.07 1.51; H 0.56 -1.72 2.66; H -0.83 -2.82 2.81; N -0.97 -1.40 1.24; H -1.56 -0.50 2.11; C -2.08 -2.16 0.66; H -2.63 -2.71 1.44; H -1.75 -2.90 -0.09; H -2.78 -1.47 0.17"}], "lowest_complexes_found": [{"what": "the products' complex", "enthalpy_over_the_free_reactants_at_298_K_kJ_mol": {"ωB97M-V": 44.2, "PW6B95-D3(BJ)": 45.3, "PBE0-D3(BJ)": 46.5, "r²SCAN-D4": 35.5, "range": "11.0 kJ/mol, 26% of their mean size", "signs": "agree"}, "entropy_at_298_K_J_mol_K": -181.0, "parting": ["Rh–C 2.27 Å, order 0.48; summed over that group's 3 donor atoms, 0.92", "H–N 3.12 Å, order 0.00"], "forming": ["Rh–N 2.09 Å, order 0.58", "H–C 1.10 Å, order 0.95"], "charge_on_the_first_reactants_atoms_e": 0.25}]}], "rates": {"°C": [100, 200, 300, 400], "log10_rate_constant_cm3_per_molecule_and_s": {"ωB97M-V": [-27.3, -24.9, -23.2, -22.0], "PW6B95-D3(BJ)": [-26.8, -24.5, -22.9, -21.7], "PBE0-D3(BJ)": [-25.4, -23.3, -21.9, -20.9], "r²SCAN-D4": [-23.3, -21.6, -20.5, -19.7], "range": [4.0, 3.3, 2.7, 2.3]}, "ωB97M-V_log10_chance_per_collision": [-17.9, -15.5, -13.9, -12.7], "ωB97M-V_limited_at_300_°C_by": "a saddle", "ωB97M-V_tunnelling_factor_at_the_highest_saddle": [1.1, 1.0, 1.0, 0.99]}, "run_times": ["search over shapes, conformers and spins, with the learned potential OrbMol-v2, 2 runs (25 to 26 atoms): 175 to 241 s each on 16 vCPUs (AMD EPYC).", "ωB97X-D3(BJ) relaxations and vibrations, and single points in four functionals, in PySCF (25 atoms): 2,402 s on 8 vCPUs (AMD EPYC).", "search over shapes, conformers and spins, with the learned potential OrbMol-v2, 2 runs (9 to 10 atoms): 25 to 29 s each on 4 vCPUs (AMD EPYC).", "ωB97X-D3(BJ) relaxations and vibrations, and single points in four functionals, in PySCF, 2 runs (9 to 10 atoms): 95 to 117 s each on 4 vCPUs (AMD EPYC).", "ωB97X-D3(BJ) relaxations and vibrations, and single points in four functionals, in PySCF (26 atoms): 4,462 s on 16 vCPUs (AMD EPYC).", "search for a reaction's path, with the learned potential OrbMol-v2, 2 runs (35 atoms): 2,700 to 3,047 s each on 16 vCPUs (AMD EPYC).", "ωB97X-D3(BJ) saddle search and vibrations, and single points in four functionals, in PySCF (35 atoms): 4,943 s on 16 vCPUs (AMD EPYC).", "ωB97X-D3(BJ) relaxation of a complex, its vibrations, and single points in four functionals, in PySCF (35 atoms): 5,630 s on 16 vCPUs (AMD EPYC)."]}